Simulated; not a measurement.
{"series": "Pairs of Al on a site of Sn with a defect on a site of Sn in rutile SnO2, at the charge -1", "what_changes": "the partner", "about": "These values are gathered from the members' own records, and the series may have further members that aren't given here. A pair of members is compared in the methods that have both. The methods disagree on it if two put it in opposite orders, each by more than any stated margin, and it's otherwise too close to tell if one is within that margin. Signs are counted likewise. A percentage is null where the mean size is within the margin. Agreement between methods doesn't show that they're right.", "quantities": [{"quantity": "the relaxation volume with the Fermi level tied to the valence band's edge, in Å³", "methods_and_checks": ["Plane-wave PAW DFT, from supercells' stresses, with each method on its own lattice. Against measurements, and as a share of their mean size, HSE06 missed the volumes of 12 dopants in Si, Ge, GaAs and diamond by 20% on average, the pressure shifts of 16 levels in Si, Ge, GaAs and InP by 19%, and the traceless dipoles of 6 defects in Si and diamond by 26%, with every clear sign right. Most of those levels' shifts are largely the band's own. No other host was checked, and so no oxide or nitride."], "members": [{"member": "Al on a site of Sn", "HSE06": -14.1, "DD-r²SCAN": -13.5, "r²SCAN": -15.1, "HSEsol": -13.8}, {"member": "Ga on a site of Sn", "HSE06": -10.7, "DD-r²SCAN": -10.5, "r²SCAN": -11.8}, {"member": "In on a site of Sn", "HSE06": -2.4, "DD-r²SCAN": -2.2, "r²SCAN": -3.3}], "agreement": {"margin": 0.7, "all methods": {"on_each_member's_sign": {"agree": 3, "disagree": 0}, "on_each_pair's_order": {"agree": 3, "disagree": 0}}, "DD-r²SCAN against HSE06": {"on_each_member's_sign": {"agree": 3, "disagree": 0}, "on_each_pair's_order": {"agree": 3, "disagree": 0}, "mean_difference": 0.333, "mean_absolute_difference_as_percent_of_the_mean_size": 3.7, "mean_absolute_difference_in_changes_between_members_as_percent_of_their_mean_size": 3.4}, "r²SCAN against HSE06": {"on_each_member's_sign": {"agree": 3, "disagree": 0}, "on_each_pair's_order": {"agree": 3, "disagree": 0}, "mean_difference": -1.0, "mean_absolute_difference_as_percent_of_the_mean_size": 11.0, "mean_absolute_difference_in_changes_between_members_as_percent_of_their_mean_size": 1.7}}}]}